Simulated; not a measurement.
{"property": "migration barrier, by several methods", "host": "AlAs", "host_structure": "zinc-blende", "defect": "interstitial Zn", "charge": 2, "unpaired_electrons": 0, "definition": "The highest point of the lowest path that was found on which the guest can travel without end in at least one direction, counted from the defect's lowest form (a form is a relaxed local minimum), at a fixed charge and spin. As for diffusion in equilibrium, the path needn't pass through that form, though a guest that starts there has to get out of it first. The guest may take a host atom's site while that atom stays beside it (within 3.3 Å for the lowest form, unless the path has a lower one, and about 4.7 Å on the way, or 0.3 Å more in the larger cell). It leaves out the energy to form the defect, and any trapping at others. That path is r²SCAN's, for travel in all three dimensions. A rough first look in r²SCAN tried the charges +2 and 0. This one was taken as the lowest of those over part of the gap. It needn't be the stable one at a given Fermi level.", "in_every_method": "The structures are r²SCAN's, in fixed supercells on the host's r²SCAN lattice, and the other methods' values are at those. A method shares the doubts of those that it builds on. There is no zero-point, thermal or spin–orbit term, and the two functionals have no added dispersion term. The values are for supercells with no spin polarisation, and a state with opposite moments on two parts of the defect can be lower. A charged cell has a uniform background, and no correction, which would nearly cancel in a barrier.", "check_against_measurements": "The measured barriers were of guests and vacancies, mostly in silicon, all under 2.1 eV, and none of a halogen. RPA+ and CCSD(T) came no nearer than r²SCAN. The search can miss a lower form or path, which no later method would mend, and a measured barrier can include trapping or be along a harder direction.", "methods": [{"method": "r²SCAN", "program": "dft", "how": "Plane-wave PAW DFT, on the host's r²SCAN lattice, with the supercell fixed and all atoms free. Forms were relaxed from many starts and joined by climbing-image elastic bands, in r²SCAN at 420 eV, in 64 sites with 2×2×2 k-points. The search then went on from its low forms and hops in 216 sites with one mean-value k-point. In all it took 44 relaxations and 13 bands in r²SCAN. r²SCAN's barrier is from single points on the deciding structures, at 520 eV with 2×2×2 k-points. Those runs were made earlier, and aren't among the times below.", "known_error": "It missed 20 measured barriers in covalent semiconductors by 0.11 eV on average (at worst 0.75 too low).", "barrier_eV": 0.59}, {"method": "HSE06", "program": "dft", "how": "r²SCAN's value, plus the change from r²SCAN to HSE06 in self-consistent single points, in 64 sites at 520 eV with 2×2×2 k-points.", "known_error": "It missed 20 measured barriers in covalent semiconductors by 0.14 eV on average (at worst 0.76 too low).", "barrier_eV": 0.6}, {"method": "RPA+ on r²SCAN's orbitals", "program": "dft", "how": "r²SCAN's value, plus the change from r²SCAN to exact exchange with random-phase correlation and a local short-range correction, evaluated once on r²SCAN's orbitals. That is for the whole cell of 64 sites at 500 eV, without the cores' correlation, at the one k-point (½, ½, 0).", "known_error": "It missed 19 measured barriers in covalent semiconductors by 0.11 eV on average (at worst 0.78 too low). Another k-point moved its change by up to 0.24 eV in a test with a small gap, and by 0.03 or less in four others.", "barrier_eV": 0.63, "each_run_with_its_scf": ["15.7 minutes on 32 vCPUs, with 19 GiB", "17.1 minutes on 32 vCPUs, with 19 GiB"]}, {"method": "RPA+ on HSE06's orbitals", "program": "dft", "how": "HSE06's value, plus the change from HSE06 to exact exchange with random-phase correlation and a local short-range correction, evaluated once on HSE06's orbitals. That is for the whole cell of 64 sites at 500 eV, without the cores' correlation, at the one k-point (½, ½, 0).", "known_error": "It missed 20 measured barriers in covalent semiconductors by 0.11 eV on average (at worst 0.77 too low). Other k-points moved its change by up to 0.05 eV in five hops in Si and Ge.", "barrier_eV": 0.64, "each_run_with_its_scf": ["22.1 minutes on 32 vCPUs, with 25 GiB", "19.0 minutes on 32 vCPUs, with 25 GiB"]}, {"method": "CCSD(T) embedded in RPA+", "program": "dft", "how": "The value in RPA+ on HSE06's orbitals, plus the change when coupled cluster with singles, doubles and perturbative triples replaces it for 82 electrons on and around 1 Zn, 4 As and 3 Al, in the same cell and at the same k-point. It keeps about 8 to 11 virtual natural orbitals for each occupied one, with an MP2 correction for more. The rest of the crystal stays in RPA+.", "known_error": "It missed 20 measured barriers in covalent semiconductors by 0.11 eV on average (at worst 0.73 too low). A larger region or more virtual orbitals moved it by up to 0.03 eV in five simple closed-shell hops.", "barrier_eV": 0.69, "each_run_with_its_scf_and_rpa": ["117.9 minutes on 60 vCPUs, with 53 GiB", "131.2 minutes on 60 vCPUs, with 53 GiB"]}], "warnings_in_those_runs": {"correlation_precision": "With these settings, the correlated method runs partly below double precision."}, "structures": {"about": "r²SCAN's places in the smaller cell, in Å, of the atoms near the change, at the minimum and then at the saddle, where like atoms are paired by nearness. The saddle needn't lie beside the minimum, so the arrows needn't show a single hop, and an atom's periodic image may be nearer to the guest than the place that is shown. A star marks CCSD(T)'s region.", "unit_cell_ang": [[5.678, 0.0, 0.0], [0.0, 5.678, 0.0], [0.0, 0.0, 5.678]], "supercell_ang": [[0.0, -11.356, 0.0], [-11.356, 0.0, 0.0], [0.0, 0.0, -11.356]], "atoms": ["Zn* 0.00 0.00 0.00 → 1.02 -1.02 1.02", "As* -1.44 -1.43 1.43 → -1.43 -1.43 1.43", "As* 1.44 1.43 1.43 → 1.43 1.43 1.43", "As* 1.43 -1.44 -1.44 → 1.43 -1.43 -1.43", "As* -1.43 1.44 -1.44 → -1.43 1.42 -1.43", "Al* 2.94 0.00 -0.01 → 3.03 0.10 -0.10", "Al* 0.00 0.00 2.94 → -0.10 0.10 3.03", "Al* 0.00 -2.94 0.00 → -0.10 -3.03 -0.10", "Al -2.94 0.00 -0.01 → -2.85 0.03 -0.03", "Al 0.01 2.94 0.00 → -0.03 2.85 -0.03", "Al 0.00 0.00 -2.94 → -0.03 0.03 -2.85", "Al 2.85 -2.85 2.85 → 2.84 -2.84 2.84", "As 1.43 -4.27 1.43 → 1.41 -4.26 1.40", "As 4.27 -1.44 1.43 → 4.26 -1.41 1.40", "As 1.43 -1.44 4.27 → 1.41 -1.41 4.26"]}, "run_times": ["r²SCAN single point, in the DFT code, 2 runs (65 atoms): 29 s each on 16 vCPUs (AMD EPYC).", "HSE06 single point, in the DFT code, 2 runs (65 atoms): 135 to 139 s each on 16 vCPUs (AMD EPYC).", "RPA+ single point on r²SCAN's orbitals, in the DFT code, 2 runs (65 atoms): 944 to 1,030 s each on 32 vCPUs (AMD EPYC).", "RPA+ single point on HSE06's orbitals, in the DFT code, 2 runs (65 atoms): 1,143 to 1,327 s each on 32 vCPUs (AMD EPYC).", "CCSD(T) within RPA+ single point on HSE06's orbitals, in the DFT code, 2 runs (65 atoms): 7,074 to 7,872 s each on 60 vCPUs (Intel Xeon)."]}